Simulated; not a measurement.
{"series": "Pairs of P on a site of In with a defect on a site of In in zinc-blende InP, at the charge 0", "what_changes": "the partner", "about": "These values are gathered from the members' own records, and the series may have further members that aren't given here. A pair of members is compared in the methods that have both. The methods disagree on it if two put it in opposite orders, each by more than any stated margin, and it's otherwise too close to tell if one is within that margin. Signs are counted likewise. A percentage is null where the mean size is within the margin. Agreement between methods doesn't show that they're right.", "quantities": [{"quantity": "the relaxation volume, in Å³", "methods_and_checks": ["Plane-wave PAW DFT, from supercells' stresses, with each method on its own lattice. Against measurements, and as a share of their mean size, HSE06 missed the volumes of 12 dopants in Si, Ge, GaAs and diamond by 20% on average, the pressure shifts of 16 levels in Si, Ge, GaAs and InP by 19%, and the traceless dipoles of 6 defects in Si and diamond by 26%, with every clear sign right. Most of those levels' shifts are largely the band's own. No other host was checked, and so no oxide or nitride."], "members": [{"member": "Be on a site of In", "HSE06": -36.5, "DD-r²SCAN": -35.4, "r²SCAN": -35.9}, {"member": "Cd on a site of In", "HSE06": -11.6, "DD-r²SCAN": -11.4, "r²SCAN": -11.8}, {"member": "Mg on a site of In", "HSE06": -14.1, "DD-r²SCAN": -13.6, "r²SCAN": -14.0}, {"member": "P on a site of In", "HSE06": -24.9, "DD-r²SCAN": -24.2, "r²SCAN": -24.3}], "agreement": {"margin": 0.7, "all methods": {"on_each_member's_sign": {"agree": 4, "disagree": 0}, "on_each_pair's_order": {"agree": 6, "disagree": 0}}, "DD-r²SCAN against HSE06": {"on_each_member's_sign": {"agree": 4, "disagree": 0}, "on_each_pair's_order": {"agree": 6, "disagree": 0}, "mean_difference": 0.625, "mean_absolute_difference_as_percent_of_the_mean_size": 2.9, "mean_absolute_difference_in_changes_between_members_as_percent_of_their_mean_size": 3.4}, "r²SCAN against HSE06": {"on_each_member's_sign": {"agree": 4, "disagree": 0}, "on_each_pair's_order": {"agree": 6, "disagree": 0}, "mean_difference": 0.275, "mean_absolute_difference_as_percent_of_the_mean_size": 1.7, "mean_absolute_difference_in_changes_between_members_as_percent_of_their_mean_size": 3.4}}}]}